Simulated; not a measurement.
{"material": "I4₁md TaP(001) on P2₁/c HfO₂(11-1)", "family": "metals on semiconductors and insulators", "design": {"substrate": "HfO2", "film": "TaP", "fit": 1}, "method": "One abrupt interface between two stoichiometric slabs in vacuum, at 0 K, with the film strained to the substrate. The bulk runs that line the slabs up are on that build too, but HSE06's edges are from an earlier one, and keep the places that they have there against the middle of r²SCAN+rVV10's gap. Indices are on the axes of each space group's standard setting. Each crystal was relaxed beforehand in r²SCAN+rVV10 in VASP. The learned potential PET-MAD ranked its faces and endings, and with D3 chose the arrangement, and but for magnetic metals and some other magnets set the film's thinning and inner displacements and each slab's far face, which DFT holds as they are. On earlier builds of our DFT code (PAW, 480 eV, dipole correction), r²SCAN+rVV10 first relaxed up to 6 Å on each side of the interface, and the same atoms of each slab alone, for up to three pairs of endings. The reported pair is the one that then had the highest work of separation less the cost of its two cuts, which is the potential's less what the bare slabs gain in DFT. The (001) of TaP is cut with its metal outermost. Wherever its bare slab's outer plane isn't yet wholly of P, the method starts that slab again with its outer bilayer slid and turned over, so that each Ta lies over an atom of P in the next bilayer, and each P over one of Ta. The film is then joined to the substrate again. PET-MAD, with D3, tries 48 placings of the two relaxed slabs as rigid bodies, and r²SCAN+rVV10 relaxes the best. That cell ends 0.05 J/m² above the first, so the first is reported. In the reported joined cell, TaP's outer plane is still wholly of Ta. The other bare slab is the search's own, and may not be its lowest. Band edges are those of the unstrained bulk crystals in HSE06, plus any spin–orbit shift, lined up by the atoms' potentials in each slab's middle, and followed to the interface along any field there. The spin–orbit shifts of HfO₂ are from r²SCAN in VASP.", "check_against_measurements": {"summary": "The barriers were compared with published measurements on 249 pairs, whatever face was measured and with a pair's two barriers related by its measured gap, and were 0.45 eV off for electrons and 0.53 for holes (root mean square), with the largest misses on wide gaps. Their differences between two substrates under one metal beat predicting none, though for electrons only narrowly without the gaps of over 5 eV, but those between two metals on one substrate didn't: they were 0.44 eV off against 0.38, though 70% of those measured at 0.2 eV or more had the right sign. The works were compared with those of 62 pairs, mostly from liquid drops on ceramics or glass and then raised by 28% (the median by which the solid metals' calculated surface energies exceed their liquids' measured surface tensions), and were 0.76 J/m² too high on average, most of all on nitrides, SiC and diamond, and their differences were worse than predicting none (1.04 against 0.54 J/m²). The dipole is unchecked. Where two metals' barriers were calculated to differ by 0.65 eV or more, the measured difference was typically a third of that, so a ranking of metals is the calculation's, and may not hold in real contacts. The 25 electron barriers that were calculated at 0.6 eV or less, with 1.5 eV or more for holes, were 0.5 eV too low on average. About a fifth of the library was added after this comparison: most of its magnets, ordered alloys and semimetals, every crystal of over 24 atoms, and those with Pr, Nd or a noble gas. Eleven electron barriers with those metals, seven of them Cr's, were then 0.77 eV off, or 0.43 without Cr on BN, which was 2.2 eV too low. Three more were stopped unfinished.", "properties": {"electron barrier": {"bar": "missed, with an error in a change of substrate of 0.63 eV, against a bar of 0.40 and 1.31 for predicting no change", "least_change_taken_as_resolved": "0.65 eV"}, "hole barrier": {"bar": "missed, with an error in a change of substrate of 0.80 eV, against a bar of 0.40 and 1.71 for predicting no change", "least_change_taken_as_resolved": "0.8 eV"}}, "failed": {"a barrier's change between two metals on one substrate": "an error of 0.44 eV, against a bar of 0.40 and 0.38 for predicting no change", "work of separation": "an error in a change of 1.04 J/m², against a bar of 0.45 and 0.54 for predicting no change"}}, "known_limit": "Against measurements of liquid metals on crystals with a gap, this method's works of separation did worse than predicting no change. They are those of ideal, clean faces, and can be many times the measured ones, above all on diamond, SiC and nitrides.", "warnings": ["Nothing tests how far the two crystals would react in time, or whether this interface could be grown. Other faces, endings or oxygen contents can give very different values."], "caution": "Some of these results are doubtful; see the notes after them.", "substrate": {"formula": "HfO2", "space_group": "P2_1/c", "lattice_lengths_A": [5.093, 5.17, 5.267], "face": "(11-1)", "cells_in_the_ending": 1, "outer_planes_before_relaxing": "O, O₂ at 0.5 Å, Hf₂O at 1.0 Å, Hf₂O at 1.4 Å", "on_the_relaxed_bare_face": "each element's outermost atom lies at a depth of 0.0 Å for O and 0.9 Å for Hf", "hse06_gap_eV": 5.67, "r2scan_rvv10_gap_without_spin_orbit_coupling_eV": 4.56, "spin_orbit_coupling_included": true, "bare_ionisation_energy_eV": 7.91, "bare_electron_affinity_eV": 2.25}, "film": {"formula": "TaP", "space_group": "I4_1md", "lattice_lengths_A": [3.318, 3.318, 11.35], "face": "(001)", "cells_in_the_ending": 1, "outer_planes_before_relaxing": "Ta, P at 0.9 Å, Ta at 2.8 Å", "on_the_relaxed_bare_face": "each element's outermost atom lies at a depth of 0.0 Å for P and 0.9 Å for Ta", "note": "The lattice lengths are the unstrained crystal's, and the bare levels the strained film's.", "bare_work_function_eV": 4.45}, "fit": "4 cells of TaP(001) on 1 of HfO₂(11-1), with [100] along [101], in 43.6 Å² and 112 atoms; the film is strained by +1.3% and −2.3% in the plane and +0.7% along its normal", "values": {"electron_barrier_eV": null, "hole_barrier_eV": null, "work_of_separation_J_per_m2": 0.74, "shortest_distance_across_A": null, "interface_dipole_eV": null}, "standard_errors": {}, "definitions": {"electron_barrier_eV": "The substrate's conduction edge less the Fermi level.", "hole_barrier_eV": "The Fermi level less the substrate's valence edge.", "work_of_separation_J_per_m2": "The energy to part the interface into two relaxed slabs, with the film still strained.", "shortest_distance_across_A": "The shortest distance between an atom of the substrate and one of the film.", "interface_dipole_eV": "How far joining raises the film's levels against the substrate's, from where a common vacuum level puts them."}, "search": ["the learned potential PET-MAD, with D3's dispersion, relaxed 32 placings, and has a work of separation of 2.46 J/m² for this one, against its own bare slabs", "HfO₂ ends, before relaxing and in one cell of its face, in O, O₂ at 0.5 Å, Hf₂O at 1.0 Å, Hf₂O at 1.4 Å", "TaP ends, before relaxing and in one cell of its face, in Ta, P at 0.9 Å, Ta at 2.8 Å"], "other_endings": [], "bonding": null, "structure": {"cell_A": [[6.701, 0.0, 0.0], [3.217, 6.506, 0.0], [0.0, 0.0, 46.08]], "symbols": "O O O Hf O Hf Hf O Hf O O O O O O Hf O Hf Hf O Hf O O O O O O Hf O Hf Hf O Hf O O O O O O Hf O Hf Hf O Hf O O O O O O Hf O Hf Hf O Hf O O O O O O Hf O Hf Hf O Hf O O O P Ta P Ta P Ta P Ta P Ta P Ta P Ta P Ta P Ta P Ta P Ta P Ta P Ta P Ta P Ta P Ta P Ta P Ta P Ta P Ta", "substrate_atoms": 72, "positions_from_the_learned_potential_A": [[4.36, 2.14, 7.09], [1.39, 1.3, 7.54], [6.09, 4.48, 7.64], [6.1, 2.25, 7.99], [5.95, 0.16, 8.04], [4.46, 5.87, 8.26], [7.86, 5.16, 8.55], [3.08, 4.29, 8.2], [2.99, 2.24, 8.53], [3.2, 0.11, 9.05], [7.71, 3.19, 9.25], [4.91, 2.4, 9.58], [4.22, 6.13, 10.23], [8.16, 5.44, 10.61], [2.74, 2.02, 10.83], [6.17, 6.36, 11.15], [5.99, 4.32, 11.3], [7.93, 3.39, 11.39], [4.69, 2.76, 11.58], [6.63, 1.84, 11.69], [9.64, 6.34, 11.86], [3.19, 4.17, 12.15], [4.45, 0.74, 12.36], [4.88, 6.46, 12.73], [7.72, 3.81, 13.4], [4.93, 3.02, 13.77], [9.41, 6.12, 13.98], [2.96, 3.93, 14.29], [2.76, 1.91, 14.43], [4.7, 1.02, 14.55], [1.47, 0.35, 14.72], [6.62, 5.97, 14.84], [6.43, 3.94, 14.98], [6.67, 1.76, 15.29], [4.45, 4.85, 15.5], [8.36, 4.06, 15.87], [4.5, 1.42, 16.54], [1.71, 0.63, 16.91], [6.19, 3.72, 17.12], [6.44, 1.54, 17.43], [9.46, 6.02, 17.57], [4.7, 5.13, 17.69], [8.17, 4.46, 17.86], [3.4, 3.57, 17.98], [3.21, 1.55, 18.12], [6.67, 5.87, 18.43], [1.23, 2.46, 18.64], [5.15, 1.66, 19.01], [4.5, 5.53, 19.68], [8.4, 4.75, 20.08], [2.97, 1.3, 20.28], [6.44, 5.64, 20.56], [6.24, 3.62, 20.81], [1.48, 2.72, 20.78], [4.95, 2.03, 20.97], [6.87, 1.16, 21.1], [3.2, 5.66, 21.25], [3.47, 3.48, 21.53], [4.68, 0.03, 21.86], [5.16, 5.85, 22.22], [8.06, 2.98, 22.83], [5.11, 2.24, 23.16], [2.93, 5.35, 23.39], [3.27, 3.21, 23.64], [3.03, 1.19, 24.34], [4.98, 0.26, 24.08], [4.85, 6.13, 24.18], [6.89, 5.23, 24.58], [6.64, 3.15, 24.3], [6.89, 1.08, 24.62], [4.77, 4.18, 24.79], [2.13, 3.35, 25.32], [7.57, 6.34, 38.99], [5.93, 4.71, 38.05], [7.61, 4.72, 36.12], [5.9, 6.35, 35.15], [5.93, 4.72, 33.26], [7.57, 6.35, 32.3], [5.89, 6.35, 30.43], [7.6, 4.75, 29.5], [7.55, 6.38, 27.56], [6.07, 1.43, 26.74], [4.22, 6.34, 38.99], [2.58, 4.71, 38.05], [4.26, 4.72, 36.12], [9.25, 6.35, 35.15], [2.58, 4.72, 33.26], [4.22, 6.35, 32.3], [9.24, 6.35, 30.42], [4.25, 4.74, 29.46], [4.31, 6.36, 27.5], [2.68, 1.6, 26.61], [7.64, 3.09, 38.99], [6.0, 1.46, 38.05], [0.97, 1.47, 36.12], [5.96, 3.1, 35.15], [5.99, 1.47, 33.26], [7.63, 3.1, 32.3], [5.96, 3.1, 30.42], [0.98, 1.45, 29.5], [7.61, 3.08, 27.69], [2.52, 4.71, 26.86], [4.29, 3.09, 38.99], [2.65, 1.46, 38.05], [4.32, 1.47, 36.12], [2.61, 3.1, 35.15], [2.64, 1.47, 33.26], [4.28, 3.1, 32.3], [2.61, 3.11, 30.42], [4.3, 1.47, 29.48], [4.36, 3.08, 27.6], [5.98, 4.71, 26.67]], "relaxed_positions_A": [[4.36, 2.14, 7.09], [1.39, 1.3, 7.54], [6.09, 4.48, 7.64], [6.1, 2.25, 7.99], [5.95, 0.16, 8.04], [4.46, 5.87, 8.26], [7.86, 5.16, 8.55], [3.08, 4.29, 8.2], [2.99, 2.24, 8.53], [3.2, 0.11, 9.05], [7.71, 3.19, 9.25], [4.91, 2.4, 9.58], [4.22, 6.13, 10.23], [8.16, 5.44, 10.61], [2.74, 2.02, 10.83], [6.17, 6.36, 11.15], [5.99, 4.32, 11.3], [7.93, 3.39, 11.39], [4.69, 2.76, 11.58], [6.63, 1.84, 11.69], [9.64, 6.34, 11.86], [3.19, 4.17, 12.15], [4.45, 0.74, 12.36], [4.88, 6.46, 12.73], [7.72, 3.81, 13.4], [4.93, 3.02, 13.77], [9.41, 6.12, 13.98], [2.96, 3.93, 14.29], [2.76, 1.91, 14.43], [4.7, 1.02, 14.55], [1.47, 0.35, 14.72], [6.62, 5.97, 14.84], [6.43, 3.94, 14.98], [6.67, 1.76, 15.29], [4.45, 4.85, 15.5], [8.36, 4.06, 15.87], [4.5, 1.42, 16.54], [1.71, 0.63, 16.91], [6.19, 3.72, 17.12], [6.44, 1.54, 17.43], [9.46, 6.02, 17.57], [4.7, 5.13, 17.69], [8.17, 4.46, 17.86], [3.4, 3.57, 17.98], [3.21, 1.55, 18.12], [6.67, 5.87, 18.43], [1.23, 2.46, 18.64], [5.15, 1.66, 19.01], [4.5, 5.53, 19.68], [8.41, 4.73, 20.05], [2.97, 1.31, 20.26], [6.43, 5.64, 20.59], [6.25, 3.62, 20.79], [1.49, 2.73, 20.81], [4.95, 2.03, 20.99], [6.89, 1.17, 21.1], [3.19, 5.67, 21.28], [3.48, 3.48, 21.52], [4.7, 0.04, 21.79], [5.17, 5.84, 22.22], [8.07, 3.05, 22.82], [5.09, 2.25, 23.15], [2.94, 5.39, 23.39], [3.27, 3.23, 23.67], [3.02, 1.19, 24.33], [4.98, 0.28, 24.19], [4.84, 6.15, 24.2], [6.91, 5.22, 24.54], [6.62, 3.17, 24.26], [6.95, 1.16, 24.58], [4.76, 4.19, 24.81], [2.14, 3.33, 25.34], [7.59, 6.32, 39.09], [5.95, 4.69, 38.15], [7.62, 4.7, 36.22], [5.91, 6.33, 35.25], [5.94, 4.7, 33.37], [7.58, 6.33, 32.4], [5.9, 6.33, 30.52], [7.61, 4.72, 29.58], [7.56, 6.36, 27.64], [6.08, 1.35, 26.72], [4.24, 6.32, 39.09], [2.6, 4.69, 38.15], [4.27, 4.7, 36.22], [9.26, 6.33, 35.25], [2.59, 4.7, 33.37], [4.23, 6.33, 32.4], [9.26, 6.33, 30.51], [4.27, 4.71, 29.54], [4.36, 6.32, 27.54], [2.67, 1.61, 26.61], [7.65, 3.07, 39.09], [6.01, 1.44, 38.15], [0.99, 1.45, 36.22], [5.98, 3.08, 35.25], [6.01, 1.45, 33.37], [7.65, 3.08, 32.4], [5.97, 3.07, 30.52], [0.99, 1.43, 29.57], [7.61, 3.05, 27.72], [2.51, 4.72, 26.88], [4.3, 3.07, 39.09], [2.66, 1.44, 38.15], [4.34, 1.45, 36.22], [2.63, 3.08, 35.25], [2.66, 1.45, 33.37], [4.3, 3.08, 32.4], [2.62, 3.08, 30.52], [4.32, 1.46, 29.56], [4.37, 3.06, 27.65], [6.03, 4.67, 26.66]], "largest_force_eV_per_A": 0.031}, "notes_on_the_results": {"warnings": ["TaP has few states at its Fermi level, which its faces, strain or doping can therefore move, and it's calculated without spin–orbit coupling.", "Alone, the slab of TaP has rearranged, moving an atom of Ta by 2.0 Å. Its bare levels are that slab's, and the work is measured against it.", "The new slab is one more start, and not a search of the face's reconstructions, and the second joined cell is one more placing. A lower joined cell would have a higher work, and could have another line-up and dipole. The comparison with measurements had each search's own bare slabs and joined cell, so it doesn't test a work that is found this way.", "The two joined cells are within 0.15 J/m² of each other, so either may form."], "why_null": "Values of electron_barrier_eV, hole_barrier_eV, shortest_distance_across_A, interface_dipole_eV and bonding that aren't known to be sound are left out."}, "run_times": ["structure search with the learned potential PET-MAD and D3 (112 atoms): 197 s on 16 vCPUs (AMD EPYC).", "r²SCAN+rVV10 potentials and edges of a bulk crystal in our DFT code (12 atoms): 13 s on 16 vCPUs (AMD EPYC).", "HSE06 band edges of a bulk crystal in our DFT code (12 atoms): 9 s on 16 vCPUs (AMD EPYC).", "r²SCAN+rVV10 relaxation of a slab in our DFT code, 3 runs (40 to 112 atoms): 102 to 945 s each on 16 vCPUs (Intel Xeon).", "r²SCAN+rVV10 single point of a slab in our DFT code (112 atoms): 562 s on 60 vCPUs (Intel Xeon).", "r²SCAN+rVV10 single point of a slab in our DFT code, 2 runs (40 to 72 atoms): 131 to 604 s each on 16 vCPUs (Intel Xeon).", "r²SCAN+rVV10 single point of a slab in our DFT code, 2 runs (112 atoms): 395 to 806 s each on 60 vCPUs (AMD EPYC, Intel Xeon).", "r²SCAN+rVV10 single point of a slab in our DFT code (72 atoms): 118 s on 32 vCPUs (AMD EPYC).", "r²SCAN+rVV10 single point of a slab in our DFT code, 2 runs (40 atoms): 117 to 196 s each on 16 vCPUs (AMD EPYC).", "potentials and band edges of a bulk crystal in our DFT code, in r²SCAN+rVV10 (12 atoms): 15 s on 16 vCPUs (Intel Xeon).", "r²SCAN+rVV10 relaxation of a slab in our DFT code (40 atoms): 162 s on 16 vCPUs (AMD EPYC).", "search of a film's placings with the learned potential PET-MAD and D3 (112 atoms): 86 s on 16 vCPUs (AMD EPYC).", "r²SCAN+rVV10 relaxation of a slab in our DFT code (112 atoms): 750 s on 32 vCPUs (AMD EPYC).", "HSE06 band edges of HfO₂, at listed points and over the zone, in our DFT code (12 atoms): 15 s on 16 vCPUs (AMD EPYC)."]}